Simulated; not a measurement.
{"series": "Wet etching by OH⁻, with 4 further water molecules: SiF₃ bound to N", "what_changes": "the group that leaves", "about": "These values are gathered from the members' own records, and the series may have further members that aren't given here. A pair of members is compared in the methods that have both. The methods disagree on it if two put it in opposite orders, each by more than any stated margin, and it's otherwise too close to tell if one is within that margin. Signs are counted likewise. A percentage is null where the mean size is within the margin. Agreement between methods doesn't show that they're right.", "quantities": [{"quantity": "the free-energy barrier at 25 °C, in kJ/mol, as the largest rise from the separate reactants, their complex or an intermediate", "methods_and_checks": ["Each cluster is a free molecule, whose name gives the bond that breaks after a dash, or as atoms 1 and 2 of its SMILES, and one step's rate isn't a film's etch rate. The functionals' values are def2-TZVPD single points by PySCF 2.15.1, in SMD water unless another continuum is named, on B3LYP-D4's structures, which a learned potential proposed, and with B3LYP-D4's vibrations. Any CCSD(T) is Psi4 1.11's DLPNO, with MP2's correction to the basis limit and ωB97M-V's solvation. The separate reactants are the cluster alone, and the etchant with its waters, each at 1 mol/L but for water, which is pure. Every method's barrier is along the path whose top is the lowest found by ωB97M-V, though it may start from a minimum beside that path, and every method's highest free energy is on that same path, which needn't be the lowest by the other methods. These calculations missed their check against measurements. ωB97M-V's barriers are 13 kJ/mol (17%) off on average for molecules in water, and order 49 of 53 clearly different pairs rightly, but its differences are about as far off as the measured ones are large. Against films' etch rates it's 27 kJ/mol (30%) off for Si, Ge and their compounds, and 44 (54%) too low for metals' oxides. It orders only 24 of 35 clear pairs of films rightly, and wrongly makes nitride faster than silica in dilute HF, and Ge slower than Si in H₂O₂.", "Water's own path also runs in such a bath, so a barrier above water's doesn't mean that this etchant slows the step."], "members": [{"member": "SiF₃–NHSiH₃", "note": "Associative. Its record lists a doubt.", "ωB97M-V": 59.9, "PBE0-D3(BJ)": 50.1, "r²SCAN-D4": 45.5, "LC-ωPBE-D3(BJ)": 54.5, "CCSD(T)": 59.3, "ωB97M-V in C-PCM": 58.3}, {"member": "SiF₃–N(SiH₃)₂", "note": "Associative. Its record lists a doubt.", "ωB97M-V": 81.9, "PBE0-D3(BJ)": 73.5, "r²SCAN-D4": 68.1, "LC-ωPBE-D3(BJ)": 76.7, "ωB97M-V in C-PCM": 82.7}], "agreement": {"margin": 4.0, "all methods": {"on_each_member's_sign": {"agree": 2, "disagree": 0}, "on_each_pair's_order": {"agree": 1, "disagree": 0}}, "PBE0-D3(BJ) against ωB97M-V": {"on_each_member's_sign": {"agree": 2, "disagree": 0}, "on_each_pair's_order": {"agree": 1, "disagree": 0}, "mean_difference": -9.1, "mean_absolute_difference_as_percent_of_the_mean_size": 12.8, "mean_absolute_difference_in_changes_between_members_as_percent_of_their_mean_size": 6.4}, "r²SCAN-D4 against ωB97M-V": {"on_each_member's_sign": {"agree": 2, "disagree": 0}, "on_each_pair's_order": {"agree": 1, "disagree": 0}, "mean_difference": -14.1, "mean_absolute_difference_as_percent_of_the_mean_size": 19.9, "mean_absolute_difference_in_changes_between_members_as_percent_of_their_mean_size": 2.7}, "LC-ωPBE-D3(BJ) against ωB97M-V": {"on_each_member's_sign": {"agree": 2, "disagree": 0}, "on_each_pair's_order": {"agree": 1, "disagree": 0}, "mean_difference": -5.3, "mean_absolute_difference_as_percent_of_the_mean_size": 7.5, "mean_absolute_difference_in_changes_between_members_as_percent_of_their_mean_size": 0.9}, "ωB97M-V in C-PCM against ωB97M-V": {"on_each_member's_sign": {"agree": 2, "disagree": 0}, "on_each_pair's_order": {"agree": 1, "disagree": 0}, "mean_difference": -0.4, "mean_absolute_difference_as_percent_of_the_mean_size": 1.7, "mean_absolute_difference_in_changes_between_members_as_percent_of_their_mean_size": 10.9}}}, {"quantity": "the path's highest free energy above the separate reactants at 25 °C, in kJ/mol", "methods_and_checks": ["Each cluster is a free molecule, whose name gives the bond that breaks after a dash, or as atoms 1 and 2 of its SMILES, and one step's rate isn't a film's etch rate. The functionals' values are def2-TZVPD single points by PySCF 2.15.1, in SMD water unless another continuum is named, on B3LYP-D4's structures, which a learned potential proposed, and with B3LYP-D4's vibrations. Any CCSD(T) is Psi4 1.11's DLPNO, with MP2's correction to the basis limit and ωB97M-V's solvation. The separate reactants are the cluster alone, and the etchant with its waters, each at 1 mol/L but for water, which is pure. Every method's barrier is along the path whose top is the lowest found by ωB97M-V, though it may start from a minimum beside that path, and every method's highest free energy is on that same path, which needn't be the lowest by the other methods. These calculations missed their check against measurements. ωB97M-V's barriers are 13 kJ/mol (17%) off on average for molecules in water, and order 49 of 53 clearly different pairs rightly, but its differences are about as far off as the measured ones are large. Against films' etch rates it's 27 kJ/mol (30%) off for Si, Ge and their compounds, and 44 (54%) too low for metals' oxides. It orders only 24 of 35 clear pairs of films rightly, and wrongly makes nitride faster than silica in dilute HF, and Ge slower than Si in H₂O₂.", "Water's own path also runs in such a bath, so a barrier above water's doesn't mean that this etchant slows the step."], "members": [{"member": "SiF₃–NHSiH₃", "ωB97M-V": 30.9, "PBE0-D3(BJ)": 29.7, "r²SCAN-D4": 25.6, "LC-ωPBE-D3(BJ)": 35.4, "CCSD(T)": 35.2, "ωB97M-V in C-PCM": 23.2}, {"member": "SiF₃–N(SiH₃)₂", "ωB97M-V": 37.7, "PBE0-D3(BJ)": 40.7, "r²SCAN-D4": 34.8, "LC-ωPBE-D3(BJ)": 42.6, "ωB97M-V in C-PCM": 38.0}], "agreement": {"margin": 4.0, "all methods": {"on_each_member's_sign": {"agree": 2, "disagree": 0}, "on_each_pair's_order": {"agree": 1, "disagree": 0}}, "PBE0-D3(BJ) against ωB97M-V": {"on_each_member's_sign": {"agree": 2, "disagree": 0}, "on_each_pair's_order": {"agree": 1, "disagree": 0}, "mean_difference": 0.9, "mean_absolute_difference_as_percent_of_the_mean_size": 6.1, "mean_absolute_difference_in_changes_between_members_as_percent_of_their_mean_size": 61.8}, "r²SCAN-D4 against ωB97M-V": {"on_each_member's_sign": {"agree": 2, "disagree": 0}, "on_each_pair's_order": {"agree": 1, "disagree": 0}, "mean_difference": -4.1, "mean_absolute_difference_as_percent_of_the_mean_size": 12.0, "mean_absolute_difference_in_changes_between_members_as_percent_of_their_mean_size": 35.3}, "LC-ωPBE-D3(BJ) against ωB97M-V": {"on_each_member's_sign": {"agree": 2, "disagree": 0}, "on_each_pair's_order": {"agree": 1, "disagree": 0}, "mean_difference": 4.7, "mean_absolute_difference_as_percent_of_the_mean_size": 13.7, "mean_absolute_difference_in_changes_between_members_as_percent_of_their_mean_size": 5.9}, "ωB97M-V in C-PCM against ωB97M-V": {"on_each_member's_sign": {"agree": 2, "disagree": 0}, "on_each_pair's_order": {"agree": 1, "disagree": 0}, "mean_difference": -3.7, "mean_absolute_difference_as_percent_of_the_mean_size": 11.7, "mean_absolute_difference_in_changes_between_members_as_percent_of_their_mean_size": 117.6}}}]}